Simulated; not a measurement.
{"series": "Adsorption of the methylsilanes on hydroxylated anatase TiO₂(001), with 4.7 terminal OH per nm²", "what_changes": "the number of methyl groups", "about": "These values are gathered from the members' own records, and the series may have further members that aren't given here. A pair of members is compared in the methods that have both. The methods disagree on it if two put it in opposite orders, each by more than any stated margin, and it's otherwise too close to tell if one is within that margin. Signs are counted likewise. A percentage is null where the mean size is within the margin. Agreement between methods doesn't show that they're right.", "quantities": [{"quantity": "adsorption energy, in eV", "methods_and_checks": ["Plane-wave PAW DFT, with one adsorbate in a periodic slab's cell. A learned potential proposed the poses, r²SCAN+rVV10 relaxed the best, and the other functionals took its lowest structure, which they relaxed again on metals and left as it was elsewhere, so another form may be lower in them. Each value is for the lowest structure found in which the adsorbate stays whole, counted from the clean slab and the free adsorbate, and is negative for binding. A member that reacted in every start, or in effect in its lowest structure, is missing. Reactions weren't searched for and no barrier was calculated, so a member with no remark on a lower product may be only metastable too. Members can also differ in their cell, as each one's coverage shows, and unlike surfaces in their slab's thickness and in how fully they're ended."], "members": [{"member": "SiH4", "note": "0.8 per nm²; no bond to the surface; its class is unchecked against measurements", "r²SCAN+rVV10": -0.26, "rev-vdW-DF2": -0.22, "RPBE-D3": -0.32, "HSE06-D3": -0.35, "ωB97M-V": -0.29}, {"member": "SiHMe3", "note": "0.8 per nm²; no bond to the surface; its class is unchecked against measurements", "r²SCAN+rVV10": -0.48, "rev-vdW-DF2": -0.39, "RPBE-D3": -0.57, "HSE06-D3": -0.62, "ωB97M-V": -0.52}, {"member": "SiMe4", "note": "0.8 per nm²; no bond to the surface; its class is unchecked against measurements", "r²SCAN+rVV10": -0.46, "rev-vdW-DF2": -0.39, "RPBE-D3": -0.55, "HSE06-D3": -0.59, "ωB97M-V": -0.48}], "agreement": {"margin": 0.05, "all methods": {"on_each_member's_sign": {"agree": 3, "disagree": 0}, "on_each_pair's_order": {"agree": 2, "disagree": 0, "too_close_to_tell": 1}}, "rev-vdW-DF2 against r²SCAN+rVV10": {"on_each_member's_sign": {"agree": 3, "disagree": 0}, "on_each_pair's_order": {"agree": 2, "disagree": 0, "too_close_to_tell": 1}, "mean_difference": 0.0667, "mean_absolute_difference_as_percent_of_the_mean_size": 16.7, "mean_absolute_difference_in_changes_between_members_as_percent_of_their_mean_size": 22.7}, "RPBE-D3 against r²SCAN+rVV10": {"on_each_member's_sign": {"agree": 3, "disagree": 0}, "on_each_pair's_order": {"agree": 2, "disagree": 0, "too_close_to_tell": 1}, "mean_difference": -0.08, "mean_absolute_difference_as_percent_of_the_mean_size": 20.0, "mean_absolute_difference_in_changes_between_members_as_percent_of_their_mean_size": 13.6}, "HSE06-D3 against r²SCAN+rVV10": {"on_each_member's_sign": {"agree": 3, "disagree": 0}, "on_each_pair's_order": {"agree": 2, "disagree": 0, "too_close_to_tell": 1}, "mean_difference": -0.12, "mean_absolute_difference_as_percent_of_the_mean_size": 30.0, "mean_absolute_difference_in_changes_between_members_as_percent_of_their_mean_size": 22.7}, "ωB97M-V against r²SCAN+rVV10": {"on_each_member's_sign": {"agree": 3, "disagree": 0}, "on_each_pair's_order": {"agree": 2, "disagree": 0, "too_close_to_tell": 1}, "mean_difference": -0.03, "mean_absolute_difference_as_percent_of_the_mean_size": 7.5, "mean_absolute_difference_in_changes_between_members_as_percent_of_their_mean_size": 9.1}}}]}